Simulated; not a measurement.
{"material": "P3₁12 V₆C₅(0001) on F-43m ZnTe(111)B", "family": "metals on semiconductors and insulators", "design": {"substrate": "ZnTe", "film": "V6C5", "fit": 1}, "method": "One abrupt interface between two stoichiometric slabs in vacuum, at 0 K, with the film strained to the substrate. Indices are on the axes of each space group's standard setting. Each crystal was relaxed beforehand in r²SCAN+rVV10 in VASP. The learned potential PET-MAD ranked its faces and endings, and with D3 chose the arrangement, and but for magnetic metals and some other magnets set the film's thinning and inner displacements and each slab's far face, which DFT holds as they are. r²SCAN+rVV10 in our DFT code (PAW, 480 eV, dipole correction) relaxed up to 6 Å on each side of the interface, and the same atoms of each slab alone, for up to three pairs of endings. The values are those of the pair with the highest work of separation less the cost of its two cuts, which is the potential's less what the bare slabs gain in DFT. Band edges are those of the unstrained bulk crystals in HSE06, plus any spin–orbit shift from r²SCAN in VASP, lined up by the atoms' potentials in each slab's middle, and followed to the interface along any field there.", "check_against_measurements": {"summary": "The barriers were compared with published measurements on 249 pairs, whatever face was measured and with a pair's two barriers related by its measured gap, and were 0.45 eV off for electrons and 0.53 for holes (root mean square), with the largest misses on wide gaps. Their differences between two substrates under one metal beat predicting none, though for electrons only narrowly without the gaps of over 5 eV, but those between two metals on one substrate didn't: they were 0.44 eV off against 0.38, though 70% of those measured at 0.2 eV or more had the right sign. The works were compared with those of 62 pairs, mostly from liquid drops on ceramics or glass and then raised by 28% (the median by which the solid metals' calculated surface energies exceed their liquids' measured surface tensions), and were 0.76 J/m² too high on average, most of all on nitrides, SiC and diamond, and their differences were worse than predicting none (1.04 against 0.54 J/m²). The dipole is unchecked. Where two metals' barriers were calculated to differ by 0.65 eV or more, the measured difference was typically a third of that, so a ranking of metals is the calculation's, and may not hold in real contacts. The 25 electron barriers that were calculated at 0.6 eV or less, with 1.5 eV or more for holes, were 0.5 eV too low on average. About a fifth of the library was added after this comparison: most of its magnets, ordered alloys and semimetals, every crystal of over 24 atoms, and those with Pr, Nd or a noble gas. Eleven electron barriers with those metals, seven of them Cr's, were then 0.77 eV off, or 0.43 without Cr on BN, which was 2.2 eV too low. Three more were stopped unfinished.", "properties": {"electron barrier": {"bar": "missed, with an error in a change of substrate of 0.63 eV, against a bar of 0.40 and 1.31 for predicting no change", "least_change_taken_as_resolved": "0.65 eV"}, "hole barrier": {"bar": "missed, with an error in a change of substrate of 0.80 eV, against a bar of 0.40 and 1.71 for predicting no change", "least_change_taken_as_resolved": "0.8 eV"}}, "failed": {"a barrier's change between two metals on one substrate": "an error of 0.44 eV, against a bar of 0.40 and 0.38 for predicting no change", "work of separation": "an error in a change of 1.04 J/m², against a bar of 0.45 and 0.54 for predicting no change"}}, "known_limit": "Against measurements of liquid metals on crystals with a gap, this method's works of separation did worse than predicting no change. They are those of ideal, clean faces, and can be many times the measured ones, above all on diamond, SiC and nitrides. Our DFT code often warns that a k-mesh, which is shifted off Γ, lacks the crystal's symmetry. For 107 bulk crystals with that warning, the HSE06 gaps were within 0.1 eV of VASP's. Its effect on the slabs is untested.", "warnings": ["Only those faces of V₆C₅ that have small cells were tried, so it may have one of lower energy.", "Nothing tests how far the two crystals would react in time, or whether this interface could be grown. Other faces, endings or oxygen contents can give very different values."], "caution": "Some of these results are doubtful; see the notes after them.", "substrate": {"formula": "ZnTe", "space_group": "F-43m", "lattice_lengths_A": [6.085, 6.085, 6.085], "face": "(111)B", "cells_in_the_ending": 4, "outer_planes_before_relaxing": "Te₃, Zn₄ at 0.9 Å", "on_the_relaxed_bare_face": "each element's outermost atom lies at a depth of 0.0 Å for Te and 1.1 Å for Zn", "hse06_gap_eV": 2.03, "r2scan_rvv10_gap_without_spin_orbit_coupling_eV": 1.83, "spin_orbit_coupling_included": true, "bare_ionisation_energy_eV": 5.81, "bare_electron_affinity_eV": 3.78}, "film": {"formula": "V6C5", "space_group": "P3_112", "lattice_lengths_A": [5.075, 5.075, 14.283], "face": "(0001)", "cells_in_the_ending": 1, "outer_planes_before_relaxing": "C, V₃ at 1.2 Å, C₃ at 2.4 Å (the cut goes through a plane of C₂, and leaves it partly filled, with C)", "on_the_relaxed_bare_face": "each element's outermost atom lies at a depth of 0.0 Å for C and 1.1 Å for V", "note": "The lattice lengths are the unstrained crystal's, and the bare levels the strained film's.", "bare_work_function_eV": 5.54}, "fit": "3 cells of V₆C₅(0001) on 4 of ZnTe(111)B, with [01-10] along [10-1], in 64.1 Å² and 155 atoms; the film is strained by −2.1% and −2.1% in the plane and +1.5% along its normal", "values": {"electron_barrier_eV": 0.83, "hole_barrier_eV": 1.21, "work_of_separation_J_per_m2": 1.6, "shortest_distance_across_A": 2.01, "interface_dipole_eV": 0.93}, "standard_errors": {"electron_barrier_eV": 0.08, "hole_barrier_eV": 0.08, "interface_dipole_eV": 0.08}, "definitions": {"electron_barrier_eV": "The substrate's conduction edge less the Fermi level.", "hole_barrier_eV": "The Fermi level less the substrate's valence edge.", "work_of_separation_J_per_m2": "The energy to part the interface into two relaxed slabs, with the film still strained.", "shortest_distance_across_A": "The shortest distance between an atom of the substrate and one of the film.", "interface_dipole_eV": "How far joining raises the film's levels against the substrate's, from where a common vacuum level puts them.", "standard_errors": "Rough allowances for tied endings, a field in a slab, charge in r²SCAN's bands or a semimetal's gap on the k-mesh. They aren't statistical, and leave out the method's own error."}, "search": ["the learned potential PET-MAD, with D3's dispersion, relaxed 32 placings of 2 pairs of endings, and has a work of separation of 1.87 J/m² for this one", "ZnTe(111)B is made neutral by a partly filled outer plane, and ends, before relaxing and in 4 cells of its face, in Te₃, Zn₄ at 0.9 Å", "V₆C₅ ends, before relaxing and in one cell of its face, in C, V₃ at 1.2 Å, C₃ at 2.4 Å (the cut goes through a plane of C₂, and leaves it partly filled, with C)", "V₆C₅ is chiral, and the search may have laid it in either hand"], "other_endings": ["in the same DFT with ZnTe ending in Zn, Te₄ at 2.6 Å, which ranks 0.42 J/m² behind: electron barrier 1.32 eV, hole barrier 0.72 eV, dipole +0.53 eV and work of separation 0.92 J/m², with a bare ionisation energy of 5.72 eV for ZnTe and C–Zn nearest across (its joined cell's furthest atom, of Zn, moved 1.49 Å; less sure, for a rearranged joined cell and a rearranged bare slab)"], "bonding": "shortest distance across 2.01 Å (C–Zn, the film's atom first); contacts within 1.17 times their covalent radii and 0.7 Å of both atoms' shortest: C–Zn 9.4 per nm² at 2.01–2.15 Å, C–Te 1.6 per nm² at 2.17 Å, V–Zn 7.8 per nm² at 2.58–2.80 Å, V–Te 14.0 per nm² at 2.59–3.00 Å", "structure": {"cell_A": [[8.606, 0.0, 0.0], [-4.303, 7.453, 0.0], [0.0, 0.0, 53.76]], "symbols": "Te Zn Zn Zn Zn Te Te Te Te Zn Zn Zn Zn Te Te Te Te Zn Zn Zn Zn Te Te Te Te Zn Zn Zn Zn Te Te Te Te Zn Zn Zn Zn Te Te Te Te Zn Zn Zn Zn Te Te Te Te Zn Zn Zn Zn Te Te Te C V V V C C C V V V C C V V V C C C V V V C C V V V C C C V V V C C V V V C C C V V V C C V V V C C C V V V C C V V V C C C V V V C C V V V C C C V V V C C V V V C C C V V V C C V V V C C C V V V C", "substrate_atoms": 56, "positions_from_the_learned_potential_A": [[6.23, 3.83, 7.14], [4.23, 7.4, 10.78], [6.45, 3.73, 9.53], [0.1, 7.4, 10.77], [2.16, 3.82, 10.77], [-0.13, 4.88, 11.0], [2.16, 1.24, 10.99], [4.44, 4.89, 11.04], [6.46, 1.4, 11.0], [2.15, 1.24, 13.73], [-0.0, 4.97, 13.69], [6.46, 1.25, 13.7], [4.31, 4.97, 13.71], [2.15, 6.21, 14.55], [4.3, 2.48, 14.55], [-2.15, 6.21, 14.55], [0.0, 2.48, 14.55], [4.3, 2.48, 17.18], [2.15, 6.21, 17.18], [0.0, 2.48, 17.18], [-2.15, 6.21, 17.18], [-0.0, 0.0, 18.06], [-2.15, 3.73, 18.06], [4.3, 0.0, 18.06], [2.15, 3.73, 18.06], [-2.15, 3.73, 20.7], [-0.0, 0.0, 20.7], [2.15, 3.73, 20.7], [4.3, 0.0, 20.7], [2.15, 1.24, 21.57], [-0.0, 4.97, 21.57], [6.45, 1.24, 21.57], [4.3, 4.97, 21.57], [-0.0, 4.97, 24.21], [2.15, 1.24, 24.21], [4.3, 4.97, 24.21], [6.45, 1.24, 24.21], [4.3, 2.48, 25.09], [2.15, 6.21, 25.09], [0.0, 2.48, 25.09], [-2.15, 6.21, 25.09], [2.21, 6.34, 27.71], [4.12, 2.44, 27.77], [-2.2, 6.05, 27.66], [0.12, 2.49, 27.66], [6.46, 3.53, 28.47], [0.16, 0.07, 28.66], [2.07, 3.92, 28.68], [-0.11, 7.31, 28.61], [0.65, 0.52, 31.33], [-1.57, 3.55, 30.97], [-0.83, 6.34, 30.99], [1.69, 4.49, 31.39], [3.23, 2.07, 31.48], [4.62, 4.94, 31.43], [6.4, 0.26, 31.4], [-0.88, 4.59, 46.62], [-2.23, 5.39, 45.51], [0.46, 0.42, 45.51], [-0.88, 3.06, 45.43], [7.72, 1.29, 44.39], [6.29, 3.79, 44.38], [0.55, 3.79, 44.38], [0.63, 2.09, 43.21], [6.21, 2.09, 43.2], [-0.88, 4.72, 43.14], [-2.32, 5.46, 41.96], [0.55, 0.49, 41.96], [6.18, 3.85, 40.74], [0.66, 3.85, 40.73], [7.72, 1.2, 40.66], [0.54, 2.13, 39.54], [-0.88, 4.61, 39.54], [6.3, 2.13, 39.54], [-0.88, 3.06, 38.42], [0.66, 0.41, 38.36], [-2.42, 5.37, 38.35], [6.29, 3.77, 37.12], [0.55, 3.77, 37.13], [-0.89, 4.51, 35.91], [6.19, 2.19, 35.87], [0.65, 2.17, 35.87], [-0.88, 2.96, 34.71], [-2.31, 5.43, 34.72], [0.55, 0.47, 34.76], [7.68, 1.3, 33.67], [0.51, 3.87, 33.63], [6.33, 3.73, 33.48], [6.41, 2.15, 32.31], [3.42, 7.07, 46.62], [6.38, 0.42, 45.51], [4.76, 2.9, 45.51], [3.42, 5.54, 45.43], [3.42, 3.78, 44.39], [1.99, 6.28, 44.38], [4.85, 6.28, 44.38], [4.93, 4.57, 43.21], [1.91, 4.57, 43.2], [3.42, 7.2, 43.14], [6.29, 0.49, 41.96], [4.85, 2.97, 41.96], [1.87, 6.34, 40.74], [-3.64, 6.34, 40.73], [3.42, 3.68, 40.66], [4.85, 4.62, 39.54], [3.42, 7.1, 39.54], [2.0, 4.61, 39.54], [3.42, 5.55, 38.42], [4.96, 2.9, 38.36], [6.19, 0.4, 38.35], [1.99, 6.26, 37.13], [4.85, 6.25, 37.13], [3.43, 6.98, 35.9], [1.93, 4.65, 35.91], [4.93, 4.65, 35.86], [3.42, 5.45, 34.69], [6.29, 0.47, 34.74], [4.85, 2.97, 34.65], [3.37, 3.79, 33.63], [4.95, 6.32, 33.61], [1.99, 6.27, 33.64], [-0.32, 4.71, 32.09], [3.42, 2.1, 46.62], [2.08, 2.9, 45.51], [0.46, 5.38, 45.51], [3.42, 0.57, 45.43], [-0.88, 6.26, 44.39], [1.99, 1.31, 44.38], [4.85, 1.31, 44.38], [0.63, 7.06, 43.21], [-2.4, 7.05, 43.2], [3.42, 2.23, 43.14], [1.99, 2.97, 41.96], [0.55, 5.46, 41.96], [1.87, 1.37, 40.74], [4.96, 1.37, 40.73], [-0.88, 6.17, 40.66], [0.54, 7.1, 39.54], [3.42, 2.13, 39.54], [-2.31, 7.1, 39.54], [3.42, 0.58, 38.42], [0.66, 5.38, 38.36], [1.88, 2.89, 38.35], [2.0, 1.3, 37.13], [4.85, 1.3, 37.12], [3.43, 2.03, 35.86], [-2.39, 7.14, 35.93], [0.63, 7.15, 35.88], [3.44, 0.47, 34.71], [1.99, 2.95, 34.7], [0.58, 5.44, 34.75], [-0.93, 6.25, 33.64], [4.91, 1.34, 33.52], [1.99, 1.2, 33.61], [-2.18, 7.02, 32.32]], "relaxed_positions_A": [[6.23, 3.83, 7.14], [4.23, 7.4, 10.78], [6.45, 3.73, 9.53], [0.1, 7.4, 10.77], [2.16, 3.82, 10.77], [-0.13, 4.88, 11.0], [2.16, 1.24, 10.99], [4.44, 4.89, 11.04], [6.46, 1.4, 11.0], [2.15, 1.24, 13.73], [-0.0, 4.97, 13.69], [6.46, 1.25, 13.7], [4.31, 4.97, 13.71], [2.15, 6.21, 14.55], [4.3, 2.48, 14.55], [-2.15, 6.21, 14.55], [0.0, 2.48, 14.55], [4.3, 2.48, 17.18], [2.15, 6.21, 17.18], [0.0, 2.48, 17.18], [-2.15, 6.21, 17.18], [0.0, 0.0, 18.06], [-2.15, 3.73, 18.06], [4.3, 0.0, 18.06], [2.15, 3.73, 18.06], [-2.15, 3.73, 20.7], [0.0, 0.0, 20.7], [2.15, 3.73, 20.7], [4.3, 0.0, 20.7], [2.15, 1.24, 21.57], [0.0, 4.97, 21.57], [6.45, 1.24, 21.57], [4.3, 4.97, 21.57], [0.0, 4.97, 24.21], [2.15, 1.24, 24.21], [4.3, 4.97, 24.21], [6.45, 1.24, 24.21], [4.3, 2.48, 25.09], [2.15, 6.21, 25.09], [0.0, 2.48, 25.09], [-2.15, 6.21, 25.09], [2.21, 6.34, 27.74], [4.11, 2.42, 27.82], [-2.21, 6.05, 27.68], [0.11, 2.49, 27.68], [6.45, 3.53, 28.47], [0.15, 0.07, 28.68], [2.06, 3.9, 28.7], [-0.12, 7.3, 28.6], [0.59, 0.63, 31.39], [-1.59, 3.59, 31.0], [-0.96, 6.31, 30.98], [1.65, 4.58, 31.44], [3.3, 2.1, 31.53], [4.58, 4.97, 31.46], [6.37, 0.22, 31.43], [-0.86, 4.6, 46.65], [-2.21, 5.4, 45.54], [0.48, 0.43, 45.54], [-0.86, 3.07, 45.46], [7.74, 1.3, 44.42], [6.31, 3.8, 44.41], [0.57, 3.8, 44.41], [0.65, 2.1, 43.24], [6.23, 2.1, 43.24], [-0.86, 4.73, 43.17], [-2.3, 5.47, 41.99], [0.57, 0.5, 41.99], [6.2, 3.86, 40.77], [0.68, 3.87, 40.76], [7.75, 1.21, 40.69], [0.56, 2.14, 39.57], [-0.86, 4.62, 39.58], [6.32, 2.14, 39.57], [-0.86, 3.07, 38.46], [0.68, 0.42, 38.39], [-2.4, 5.38, 38.38], [6.31, 3.78, 37.16], [0.56, 3.78, 37.17], [-0.85, 4.51, 35.93], [6.21, 2.19, 35.91], [0.67, 2.18, 35.9], [-0.86, 2.95, 34.76], [-2.29, 5.45, 34.74], [0.57, 0.47, 34.77], [7.68, 1.31, 33.68], [0.52, 3.85, 33.64], [6.35, 3.73, 33.54], [6.4, 2.19, 32.33], [3.45, 7.08, 46.65], [6.4, 0.43, 45.54], [4.78, 2.91, 45.54], [3.44, 5.55, 45.46], [3.44, 3.79, 44.42], [2.01, 6.29, 44.41], [4.87, 6.29, 44.41], [4.95, 4.58, 43.24], [1.93, 4.58, 43.24], [3.44, 7.21, 43.17], [6.31, 0.5, 41.99], [4.87, 2.98, 41.99], [1.89, 6.35, 40.77], [-3.62, 6.35, 40.76], [3.44, 3.69, 40.69], [4.87, 4.63, 39.57], [3.44, 7.11, 39.58], [2.02, 4.62, 39.57], [3.44, 5.56, 38.46], [4.99, 2.91, 38.39], [6.21, 0.41, 38.38], [2.01, 6.26, 37.16], [4.87, 6.26, 37.16], [3.44, 6.99, 35.93], [1.93, 4.65, 35.95], [4.97, 4.67, 35.9], [3.43, 5.43, 34.74], [6.32, 0.47, 34.76], [4.87, 2.97, 34.71], [3.42, 3.77, 33.68], [4.95, 6.32, 33.64], [2.0, 6.25, 33.66], [-0.37, 4.75, 32.15], [3.45, 2.11, 46.65], [2.1, 2.92, 45.54], [0.48, 5.4, 45.54], [3.44, 0.58, 45.46], [-0.86, 6.27, 44.42], [2.01, 1.32, 44.41], [4.87, 1.32, 44.41], [0.65, 7.07, 43.24], [-2.38, 7.07, 43.24], [3.44, 2.25, 43.17], [2.01, 2.98, 41.99], [0.57, 5.47, 41.99], [1.89, 1.38, 40.77], [4.98, 1.38, 40.76], [-0.86, 6.18, 40.69], [0.56, 7.11, 39.57], [3.44, 2.14, 39.58], [-2.29, 7.11, 39.57], [3.44, 0.59, 38.46], [0.68, 5.39, 38.39], [1.9, 2.9, 38.38], [2.02, 1.3, 37.16], [4.87, 1.3, 37.16], [3.45, 2.02, 35.9], [-2.38, 7.15, 35.96], [0.65, 7.15, 35.89], [3.44, 0.47, 34.75], [2.01, 2.96, 34.74], [0.58, 5.44, 34.77], [-0.93, 6.27, 33.66], [4.93, 1.34, 33.54], [2.0, 1.23, 33.61], [-2.23, 7.04, 32.35]], "largest_force_eV_per_A": 0.055}, "notes_on_the_results": {"warnings": ["The slab of ZnTe carries a field, by which its levels are put 0.54 eV higher at the interface than in its middle. The values are less sure for that.", "Alone, the slab of ZnTe has states deep in its gap, as a face that isn't fully reconstructed does. Its bare levels, the dipole and the work may therefore be far from a real surface's, and so may the line-up where the crystals hardly bond.", "The joined cell has rearranged, moving an atom of Te in ZnTe by 1.5 Å and an atom of C in V₆C₅ by 2.4 Å, and another search could end elsewhere."]}, "run_times": ["structure search with the learned potential PET-MAD and D3 (155 atoms): 330 s on 16 vCPUs (Intel Xeon).", "r²SCAN+rVV10 potentials and edges of a bulk crystal in our DFT code (2 atoms): 4 s on 16 vCPUs (AMD EPYC).", "HSE06 band edges of a bulk crystal in our DFT code (2 atoms): 26 s on 16 vCPUs (Intel Xeon).", "r²SCAN+rVV10 relaxation of a slab in our DFT code, 5 runs (56 to 155 atoms): 46 to 473 s each on 16 vCPUs (AMD EPYC, Intel Xeon).", "r²SCAN+rVV10 single point of a slab in our DFT code, 5 runs (56 to 155 atoms): 55 to 454 s each on 16 vCPUs (AMD EPYC, Intel Xeon)."]}